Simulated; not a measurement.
{"series": "Ordered monolayers: R = ethyl; bare Ni(111); 5.50 molecules per nm²", "what_changes": "the head", "about": "These values are gathered from the members' own records, and the series may have further members that aren't given here. A pair of members is compared in the methods that have both. The methods disagree on it if two put it in opposite orders, each by more than any stated margin, and it's otherwise too close to tell if one is within that margin. Signs are counted likewise. A percentage is null where the mean size is within the margin. Agreement between methods doesn't show that they're right.", "quantities": [{"quantity": "the energy of the equation, per molecule, in eV", "methods_and_checks": ["Plane-wave PAW DFT in VASP 6.6.1, at 0 K with no vibrations. rev-vdW-DF2 relaxed the structures, and r²SCAN+rVV10, optB88-vdW and BEEF-vdW are single points on those. These calculations missed our marks against measured monolayers, as their changes of work function are off by 69 to 87%, mostly too negative, and their energies are unchecked. A second, harder search of 55 random layers found a packing over 0.1 eV lower for 3 of them, by up to 0.3 eV (16%). It moved their changes of work function, which depend strongly on the packing, by about 0.14 eV (12%) on average, and by up to 1.6 eV."], "members": [{"member": "R–COOH → RCOO* + ½ H₂", "rev-vdW-DF2": -0.91, "r²SCAN+rVV10": -1.27, "optB88-vdW": -1.1, "BEEF-vdW": -0.56}, {"member": "R–SH → RS* + ½ H₂", "rev-vdW-DF2": -1.75, "r²SCAN+rVV10": -1.9, "optB88-vdW": -1.76, "BEEF-vdW": -1.27}], "agreement": {"margin": 0.1, "all methods": {"on_each_member's_sign": {"agree": 2, "disagree": 0}, "on_each_pair's_order": {"agree": 1, "disagree": 0}}, "r²SCAN+rVV10 against rev-vdW-DF2": {"on_each_member's_sign": {"agree": 2, "disagree": 0}, "on_each_pair's_order": {"agree": 1, "disagree": 0}, "mean_difference": -0.255, "mean_absolute_difference_as_percent_of_the_mean_size": 19.2, "mean_absolute_difference_in_changes_between_members_as_percent_of_their_mean_size": 25.0}, "optB88-vdW against rev-vdW-DF2": {"on_each_member's_sign": {"agree": 2, "disagree": 0}, "on_each_pair's_order": {"agree": 1, "disagree": 0}, "mean_difference": -0.1, "mean_absolute_difference_as_percent_of_the_mean_size": 7.5, "mean_absolute_difference_in_changes_between_members_as_percent_of_their_mean_size": 21.4}, "BEEF-vdW against rev-vdW-DF2": {"on_each_member's_sign": {"agree": 2, "disagree": 0}, "on_each_pair's_order": {"agree": 1, "disagree": 0}, "mean_difference": 0.415, "mean_absolute_difference_as_percent_of_the_mean_size": 31.2, "mean_absolute_difference_in_changes_between_members_as_percent_of_their_mean_size": 15.5}}}, {"quantity": "the change of work function, in eV", "methods_and_checks": ["Plane-wave PAW DFT in VASP 6.6.1, at 0 K with no vibrations. rev-vdW-DF2 relaxed the structures, and r²SCAN+rVV10, optB88-vdW and BEEF-vdW are single points on those. These calculations missed our marks against measured monolayers, as their changes of work function are off by 69 to 87%, mostly too negative, and their energies are unchecked. A second, harder search of 55 random layers found a packing over 0.1 eV lower for 3 of them, by up to 0.3 eV (16%). It moved their changes of work function, which depend strongly on the packing, by about 0.14 eV (12%) on average, and by up to 1.6 eV."], "members": [{"member": "R–COOH → RCOO* + ½ H₂", "rev-vdW-DF2": -1.5, "r²SCAN+rVV10": -1.35, "optB88-vdW": -1.46, "BEEF-vdW": -1.3}, {"member": "R–SH → RS* + ½ H₂", "rev-vdW-DF2": -1.73, "r²SCAN+rVV10": -1.55, "optB88-vdW": -1.67, "BEEF-vdW": -1.51}], "agreement": {"margin": 0.3, "all methods": {"on_each_member's_sign": {"agree": 2, "disagree": 0}, "on_each_pair's_order": {"agree": 0, "disagree": 0, "too_close_to_tell": 1}}, "r²SCAN+rVV10 against rev-vdW-DF2": {"on_each_member's_sign": {"agree": 2, "disagree": 0}, "on_each_pair's_order": {"agree": 0, "disagree": 0, "too_close_to_tell": 1}, "mean_difference": 0.165, "mean_absolute_difference_as_percent_of_the_mean_size": 10.2, "mean_absolute_difference_in_changes_between_members_as_percent_of_their_mean_size": null}, "optB88-vdW against rev-vdW-DF2": {"on_each_member's_sign": {"agree": 2, "disagree": 0}, "on_each_pair's_order": {"agree": 0, "disagree": 0, "too_close_to_tell": 1}, "mean_difference": 0.05, "mean_absolute_difference_as_percent_of_the_mean_size": 3.1, "mean_absolute_difference_in_changes_between_members_as_percent_of_their_mean_size": null}, "BEEF-vdW against rev-vdW-DF2": {"on_each_member's_sign": {"agree": 2, "disagree": 0}, "on_each_pair's_order": {"agree": 0, "disagree": 0, "too_close_to_tell": 1}, "mean_difference": 0.21, "mean_absolute_difference_as_percent_of_the_mean_size": 13.0, "mean_absolute_difference_in_changes_between_members_as_percent_of_their_mean_size": null}}}]}